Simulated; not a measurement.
{"series": "On the (10-14) face of a dichloride of the CdCl₂ type, a metal atom takes 1 en", "what_changes": "the compound", "about": "These values are gathered from the members' own records, and the series may have further members that aren't given here. A pair of members is compared in the methods that have both. The methods disagree on it if two put it in opposite orders, each by more than any stated margin, and it's otherwise too close to tell if one is within that margin. Signs are counted likewise. A percentage is null where the mean size is within the margin. Agreement between methods doesn't show that they're right.", "quantities": [{"quantity": "the energy to take up the last ligand, in eV", "methods_and_checks": ["A model of a step in thermal atomic layer etching. Materials and reagents are varied systematically, so this pair needn't be a known or workable etch. Each value is the energy of its equation's right side less the left, so a large positive one is a very unfavourable step. What isn't in square brackets is a gas. Each gas is the one written molecule, though some would condense or form dimers, as those of Al and Ga do strongly. Plane-wave PAW DFT, with no zero-point terms. Learned potentials proposed the structures, r²SCAN+rVV10 converged them, and any other method is a single point on those. RPBE has no dispersion term, so can put a state that dispersion binds, as it does a large adsorbed molecule, far too high. This sort of step hasn't been checked against measurements on surfaces. With two or more ligands on the atom, one search alone can miss a far lower form. "], "members": [{"member": "CoCl₂", "note": "[surface] + en → [Co with 1 en]. en is ethylenediamine. HSE06-D3(BJ) is less sure here.", "r²SCAN+rVV10": -1.95, "HSE06-D3(BJ)": -1.83, "rev-vdW-DF2": -1.75, "RPBE": -0.76, "ωB97M-V": -1.99}, {"member": "FeCl₂", "note": "[surface] + en → [Fe with 1 en]. en is ethylenediamine. HSE06-D3(BJ), RPBE and rev-vdW-DF2 are less sure here. Its own record lists a doubt.", "r²SCAN+rVV10": -1.86, "HSE06-D3(BJ)": -1.77, "rev-vdW-DF2": -1.66, "RPBE": -0.73}, {"member": "MgCl₂", "note": "[surface] + en → [Mg with 1 en]. en is ethylenediamine.", "r²SCAN+rVV10": -1.94, "HSE06-D3(BJ)": -1.91, "rev-vdW-DF2": -1.76, "RPBE": -0.99, "ωB97M-V": -1.99}, {"member": "MnCl₂", "note": "[surface] + en → [Mn with 1 en]. en is ethylenediamine.", "r²SCAN+rVV10": -1.8, "HSE06-D3(BJ)": -1.73, "rev-vdW-DF2": -1.61, "RPBE": -0.78, "ωB97M-V": -1.86}, {"member": "NiCl₂", "note": "[surface] + en → [Ni with 1 en]. en is ethylenediamine.", "r²SCAN+rVV10": -2.23, "HSE06-D3(BJ)": -2.07, "rev-vdW-DF2": -1.99, "RPBE": -0.98, "ωB97M-V": -2.23}], "agreement": {"margin": 0.03, "all methods but RPBE": {"on_each_member's_sign": {"agree": 5, "disagree": 0}, "on_each_pair's_order": {"agree": 9, "disagree": 0, "too_close_to_tell": 1}}, "all methods": {"on_each_member's_sign": {"agree": 5, "disagree": 0}, "on_each_pair's_order": {"agree": 5, "disagree": 1, "too_close_to_tell": 4}}, "HSE06-D3(BJ) against r²SCAN+rVV10": {"on_each_member's_sign": {"agree": 5, "disagree": 0}, "on_each_pair's_order": {"agree": 9, "disagree": 0, "too_close_to_tell": 1}, "mean_difference": 0.094, "mean_absolute_difference_as_percent_of_the_mean_size": 4.8, "mean_absolute_difference_in_changes_between_members_as_percent_of_their_mean_size": 32.6}, "rev-vdW-DF2 against r²SCAN+rVV10": {"on_each_member's_sign": {"agree": 5, "disagree": 0}, "on_each_pair's_order": {"agree": 9, "disagree": 0, "too_close_to_tell": 1}, "mean_difference": 0.202, "mean_absolute_difference_as_percent_of_the_mean_size": 10.3, "mean_absolute_difference_in_changes_between_members_as_percent_of_their_mean_size": 13.7}, "ωB97M-V against r²SCAN+rVV10": {"on_each_member's_sign": {"agree": 4, "disagree": 0}, "on_each_pair's_order": {"agree": 5, "disagree": 0, "too_close_to_tell": 1}, "mean_difference": -0.0375, "mean_absolute_difference_as_percent_of_the_mean_size": 1.9, "mean_absolute_difference_in_changes_between_members_as_percent_of_their_mean_size": 14.6}, "RPBE against r²SCAN+rVV10": {"on_each_member's_sign": {"agree": 5, "disagree": 0}, "on_each_pair's_order": {"agree": 5, "disagree": 1, "too_close_to_tell": 4}, "mean_difference": 1.11, "mean_absolute_difference_as_percent_of_the_mean_size": 56.6, "mean_absolute_difference_in_changes_between_members_as_percent_of_their_mean_size": 81.1}}}, {"quantity": "the energy for the atom to leave with its ligands, in eV", "methods_and_checks": ["A model of a step in thermal atomic layer etching. Materials and reagents are varied systematically, so this pair needn't be a known or workable etch. Each value is the energy of its equation's right side less the left, so a large positive one is a very unfavourable step. What isn't in square brackets is a gas. Each gas is the one written molecule, though some would condense or form dimers, as those of Al and Ga do strongly. Plane-wave PAW DFT, with no zero-point terms. Learned potentials proposed the structures, r²SCAN+rVV10 converged them, and any other method is a single point on those. RPBE has no dispersion term, so can put a state that dispersion binds, as it does a large adsorbed molecule, far too high. This sort of step hasn't been checked against measurements on surfaces. With two or more ligands on the atom, one search alone can miss a far lower form. "], "members": [{"member": "CoCl₂", "note": "[Co with 1 en] → [vacancy] + CoCl₂(en). HSE06-D3(BJ) is less sure here.", "r²SCAN+rVV10": 2.61, "HSE06-D3(BJ)": 2.71, "rev-vdW-DF2": 1.93, "RPBE": 0.16, "ωB97M-V": 2.96}, {"member": "FeCl₂", "note": "[Fe with 1 en] → [vacancy] + FeCl₂(en). HSE06-D3(BJ), RPBE and rev-vdW-DF2 are less sure here. Its own record lists a doubt.", "r²SCAN+rVV10": 2.12, "HSE06-D3(BJ)": 3.26, "rev-vdW-DF2": 1.24, "RPBE": -0.52}, {"member": "MgCl₂", "note": "[Mg with 1 en] → [vacancy] + MgCl₂(en).", "r²SCAN+rVV10": 3.0, "HSE06-D3(BJ)": 3.11, "rev-vdW-DF2": 2.72, "RPBE": 1.21, "ωB97M-V": 3.12}, {"member": "MnCl₂", "note": "[Mn with 1 en] → [vacancy] + MnCl₂(en).", "r²SCAN+rVV10": 2.66, "HSE06-D3(BJ)": 2.85, "rev-vdW-DF2": 2.17, "RPBE": 0.53, "ωB97M-V": 2.96}, {"member": "NiCl₂", "note": "[Ni with 1 en] → [vacancy] + NiCl₂(en).", "r²SCAN+rVV10": 3.27, "HSE06-D3(BJ)": 3.06, "rev-vdW-DF2": 2.85, "RPBE": 0.94, "ωB97M-V": 3.35}], "agreement": {"margin": 0.03, "all methods but RPBE": {"on_each_member's_sign": {"agree": 5, "disagree": 0}, "on_each_pair's_order": {"agree": 4, "disagree": 5, "too_close_to_tell": 1}}, "all methods": {"on_each_member's_sign": {"agree": 4, "disagree": 1}, "on_each_pair's_order": {"agree": 4, "disagree": 5, "too_close_to_tell": 1}}, "HSE06-D3(BJ) against r²SCAN+rVV10": {"on_each_member's_sign": {"agree": 5, "disagree": 0}, "on_each_pair's_order": {"agree": 5, "disagree": 5}, "mean_difference": 0.266, "mean_absolute_difference_as_percent_of_the_mean_size": 12.8, "mean_absolute_difference_in_changes_between_members_as_percent_of_their_mean_size": 103.7}, "rev-vdW-DF2 against r²SCAN+rVV10": {"on_each_member's_sign": {"agree": 5, "disagree": 0}, "on_each_pair's_order": {"agree": 10, "disagree": 0}, "mean_difference": -0.55, "mean_absolute_difference_as_percent_of_the_mean_size": 20.1, "mean_absolute_difference_in_changes_between_members_as_percent_of_their_mean_size": 54.3}, "ωB97M-V against r²SCAN+rVV10": {"on_each_member's_sign": {"agree": 4, "disagree": 0}, "on_each_pair's_order": {"agree": 5, "disagree": 0, "too_close_to_tell": 1}, "mean_difference": 0.213, "mean_absolute_difference_as_percent_of_the_mean_size": 7.4, "mean_absolute_difference_in_changes_between_members_as_percent_of_their_mean_size": 42.7}, "RPBE against r²SCAN+rVV10": {"on_each_member's_sign": {"agree": 4, "disagree": 1}, "on_each_pair's_order": {"agree": 9, "disagree": 1}, "mean_difference": -2.27, "mean_absolute_difference_as_percent_of_the_mean_size": 83.0, "mean_absolute_difference_in_changes_between_members_as_percent_of_their_mean_size": 75.1}}}, {"quantity": "the energy of the whole removal from this site, in eV", "methods_and_checks": ["A model of a step in thermal atomic layer etching. Materials and reagents are varied systematically, so this pair needn't be a known or workable etch. Each value is the energy of its equation's right side less the left, so a large positive one is a very unfavourable step. What isn't in square brackets is a gas. Each gas is the one written molecule, though some would condense or form dimers, as those of Al and Ga do strongly. Plane-wave PAW DFT, with no zero-point terms. Learned potentials proposed the structures, r²SCAN+rVV10 converged them, and any other method is a single point on those. RPBE has no dispersion term, so can put a state that dispersion binds, as it does a large adsorbed molecule, far too high. This sort of step hasn't been checked against measurements on surfaces. With two or more ligands on the atom, one search alone can miss a far lower form. "], "members": [{"member": "CoCl₂", "note": "[surface] + en → [vacancy] + CoCl₂(en). HSE06-D3(BJ) is less sure here.", "r²SCAN+rVV10": 0.66, "HSE06-D3(BJ)": 0.88, "rev-vdW-DF2": 0.19, "RPBE": -0.6, "ωB97M-V": 0.98}, {"member": "FeCl₂", "note": "[surface] + en → [vacancy] + FeCl₂(en). HSE06-D3(BJ), RPBE and rev-vdW-DF2 are less sure here. Its own record lists a doubt.", "r²SCAN+rVV10": 0.26, "HSE06-D3(BJ)": 1.48, "rev-vdW-DF2": -0.42, "RPBE": -1.25}, {"member": "MgCl₂", "note": "[surface] + en → [vacancy] + MgCl₂(en).", "r²SCAN+rVV10": 1.06, "HSE06-D3(BJ)": 1.21, "rev-vdW-DF2": 0.96, "RPBE": 0.22, "ωB97M-V": 1.13}, {"member": "MnCl₂", "note": "[surface] + en → [vacancy] + MnCl₂(en).", "r²SCAN+rVV10": 0.87, "HSE06-D3(BJ)": 1.12, "rev-vdW-DF2": 0.56, "RPBE": -0.25, "ωB97M-V": 1.1}, {"member": "NiCl₂", "note": "[surface] + en → [vacancy] + NiCl₂(en).", "r²SCAN+rVV10": 1.04, "HSE06-D3(BJ)": 0.99, "rev-vdW-DF2": 0.85, "RPBE": -0.04, "ωB97M-V": 1.12}], "agreement": {"margin": 0.03, "all methods but RPBE": {"on_each_member's_sign": {"agree": 4, "disagree": 1}, "on_each_pair's_order": {"agree": 3, "disagree": 5, "too_close_to_tell": 2}}, "all methods": {"on_each_member's_sign": {"agree": 1, "disagree": 4}, "on_each_pair's_order": {"agree": 3, "disagree": 5, "too_close_to_tell": 2}}, "HSE06-D3(BJ) against r²SCAN+rVV10": {"on_each_member's_sign": {"agree": 5, "disagree": 0}, "on_each_pair's_order": {"agree": 4, "disagree": 5, "too_close_to_tell": 1}, "mean_difference": 0.358, "mean_absolute_difference_as_percent_of_the_mean_size": 48.6, "mean_absolute_difference_in_changes_between_members_as_percent_of_their_mean_size": 133.3}, "rev-vdW-DF2 against r²SCAN+rVV10": {"on_each_member's_sign": {"agree": 4, "disagree": 1}, "on_each_pair's_order": {"agree": 9, "disagree": 0, "too_close_to_tell": 1}, "mean_difference": -0.35, "mean_absolute_difference_as_percent_of_the_mean_size": 45.0, "mean_absolute_difference_in_changes_between_members_as_percent_of_their_mean_size": 72.7}, "ωB97M-V against r²SCAN+rVV10": {"on_each_member's_sign": {"agree": 4, "disagree": 0}, "on_each_pair's_order": {"agree": 3, "disagree": 0, "too_close_to_tell": 3}, "mean_difference": 0.175, "mean_absolute_difference_as_percent_of_the_mean_size": 19.3, "mean_absolute_difference_in_changes_between_members_as_percent_of_their_mean_size": 65.7}, "RPBE against r²SCAN+rVV10": {"on_each_member's_sign": {"agree": 1, "disagree": 4}, "on_each_pair's_order": {"agree": 9, "disagree": 0, "too_close_to_tell": 1}, "mean_difference": -1.16, "mean_absolute_difference_as_percent_of_the_mean_size": 149.4, "mean_absolute_difference_in_changes_between_members_as_percent_of_their_mean_size": 76.8}}}, {"quantity": "the energy of the whole removal from the bulk crystal, in eV", "methods_and_checks": ["A model of a step in thermal atomic layer etching. Materials and reagents are varied systematically, so this pair needn't be a known or workable etch. Each value is the energy of its equation's right side less the left, so a large positive one is a very unfavourable step. What isn't in square brackets is a gas. Each gas is the one written molecule, though some would condense or form dimers, as those of Al and Ga do strongly. Plane-wave PAW DFT, with no zero-point terms. Learned potentials proposed the structures, r²SCAN+rVV10 converged them, and any other method is a single point on those. RPBE has no dispersion term, so can put a state that dispersion binds, as it does a large adsorbed molecule, far too high. This sort of step hasn't been checked against measurements on surfaces. With two or more ligands on the atom, one search alone can miss a far lower form. "], "members": [{"member": "CoCl₂", "note": "[Co's share of the crystal] + en → CoCl₂(en).", "r²SCAN+rVV10": 0.11, "HSE06-D3(BJ)": 0.2, "rev-vdW-DF2": -0.04, "RPBE": -0.71, "ωB97M-V": 0.25}, {"member": "FeCl₂", "note": "[Fe's share of the crystal] + en → FeCl₂(en). Its own record lists a doubt.", "r²SCAN+rVV10": 0.01, "HSE06-D3(BJ)": 0.19, "rev-vdW-DF2": -0.05, "RPBE": -0.76}, {"member": "MgCl₂", "note": "[Mg's share of the crystal] + en → MgCl₂(en).", "r²SCAN+rVV10": 0.39, "HSE06-D3(BJ)": 0.51, "rev-vdW-DF2": 0.3, "RPBE": -0.24, "ωB97M-V": 0.44}, {"member": "MnCl₂", "note": "[Mn's share of the crystal] + en → MnCl₂(en).", "r²SCAN+rVV10": 0.35, "HSE06-D3(BJ)": 0.52, "rev-vdW-DF2": 0.14, "RPBE": -0.45, "ωB97M-V": 0.48}, {"member": "NiCl₂", "note": "[Ni's share of the crystal] + en → NiCl₂(en).", "r²SCAN+rVV10": 0.23, "HSE06-D3(BJ)": 0.25, "rev-vdW-DF2": 0.14, "RPBE": -0.54, "ωB97M-V": 0.28}], "agreement": {"margin": 0.03, "all methods but RPBE": {"on_each_member's_sign": {"agree": 3, "disagree": 2}, "on_each_pair's_order": {"agree": 6, "disagree": 1, "too_close_to_tell": 3}}, "all methods": {"on_each_member's_sign": {"agree": 0, "disagree": 5}, "on_each_pair's_order": {"agree": 6, "disagree": 1, "too_close_to_tell": 3}}, "HSE06-D3(BJ) against r²SCAN+rVV10": {"on_each_member's_sign": {"agree": 4, "disagree": 0, "too_close_to_tell": 1}, "on_each_pair's_order": {"agree": 8, "disagree": 0, "too_close_to_tell": 2}, "mean_difference": 0.116, "mean_absolute_difference_as_percent_of_the_mean_size": 53.2, "mean_absolute_difference_in_changes_between_members_as_percent_of_their_mean_size": 40.0}, "rev-vdW-DF2 against r²SCAN+rVV10": {"on_each_member's_sign": {"agree": 3, "disagree": 1, "too_close_to_tell": 1}, "on_each_pair's_order": {"agree": 8, "disagree": 0, "too_close_to_tell": 2}, "mean_difference": -0.12, "mean_absolute_difference_as_percent_of_the_mean_size": 55.0, "mean_absolute_difference_in_changes_between_members_as_percent_of_their_mean_size": 36.0}, "ωB97M-V against r²SCAN+rVV10": {"on_each_member's_sign": {"agree": 4, "disagree": 0}, "on_each_pair's_order": {"agree": 4, "disagree": 1, "too_close_to_tell": 1}, "mean_difference": 0.0925, "mean_absolute_difference_as_percent_of_the_mean_size": 34.3, "mean_absolute_difference_in_changes_between_members_as_percent_of_their_mean_size": 36.5}, "RPBE against r²SCAN+rVV10": {"on_each_member's_sign": {"agree": 0, "disagree": 4, "too_close_to_tell": 1}, "on_each_pair's_order": {"agree": 10, "disagree": 0}, "mean_difference": -0.758, "mean_absolute_difference_as_percent_of_the_mean_size": 347.7, "mean_absolute_difference_in_changes_between_members_as_percent_of_their_mean_size": 41.0}}}]}